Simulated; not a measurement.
{"material": "Cmc2₁ Bi₂SiO₅(100) on Cm InGa₃N₄(010) [wurtzite (11-20)]", "family": "junctions of semiconductors and insulators", "design": {"substrate": "InGa3N4", "film": "Bi2SiO5", "fit": 1}, "method": "One abrupt interface between two stoichiometric slabs in vacuum, at 0 K, with the film strained to the substrate. Indices are on the axes of each space group's standard setting. Each crystal was relaxed beforehand in r²SCAN+rVV10 in VASP. The learned potential PET-MAD ranked its faces and endings, and with D3 chose the arrangement, and but for magnetic metals and some other magnets set the film's thinning and inner displacements and each slab's far face, which DFT holds as they are. r²SCAN+rVV10 in our DFT code (PAW, 480 eV, dipole correction) relaxed up to 6 Å on each side of the interface, and the same atoms of each slab alone, for up to three pairs of endings. The values are those of the pair with the highest work of separation less the cost of its two cuts, which is the potential's less what the bare slabs gain in DFT. That pair's bare film is then compared, by its shape, with a table, made once beforehand, of the substrates that this library's calculations relaxed for the same cut of its face. Here the most like of them lies clearly above the lowest in a cell that tiles this one, of those with no more paired anions. So the film is also started from that lowest slab, strained to fit, and relaxed and run in the same way as the search's. It ends 0.16 J/m² lower, so the work of separation, the film's bare levels and the dipole are that film's. The field that carries the film's band edges to the interface in the joined cell is still fitted with the search's own film. Band edges are those of the unstrained bulk crystals in HSE06, plus any spin–orbit shift, lined up by the atoms' potentials in each slab's middle, and followed to the interface along any field there. The spin–orbit shifts of Bi₂SiO₅ are HSE06's own, on that build. They're how far the whole zone's edges move, against the mean potential, when the coupling is turned on. The spin–orbit shifts of InGa₃N₄ are from r²SCAN in VASP.", "check_against_measurements": {"summary": "The valence offsets were compared with published measurements on 103 pairs, whatever face was measured, and the conduction offsets on 40, many of them derived from measured gaps. They were 0.91 and 0.93 eV off (root mean square). Half of the valence offsets were within 0.38 eV, but 19 missed by over 1 eV, and the worst by 3.9 eV. Sorted afterwards, those with a face that is said to be made neutral by a partly filled plane, or with a warning of a field, did no better than predicting no change, and those with a gap of over 6 eV were about 1.2 eV off. The work and the dipole are unchecked. About a fifth of the library was added after this comparison: most of its magnets, ordered alloys and semimetals, every crystal of over 24 atoms, and those with Pr, Nd or a noble gas.", "properties": {"valence offset": {"bar": "missed, with a mean error in a change of 0.92 eV, against a bar of 0.35 and 1.76 for predicting no change", "least_change_taken_as_resolved": "0.95 eV"}, "conduction offset": {"bar": "missed, with a mean error in a change of 0.70 eV, against a bar of 0.35 and 1.42 for predicting no change", "least_change_taken_as_resolved": "0.95 eV"}}}, "known_limit": "Our DFT code often warns that a k-mesh, which is shifted off Γ, lacks the crystal's symmetry. For 107 bulk crystals with that warning, the HSE06 gaps were within 0.1 eV of VASP's. Its effect on the slabs is untested.", "warnings": ["InGa₃N₄ is a small ordered cell, which stands for a crystal whose mixed atoms are usually disordered. Its gap and band edges may differ from a random one's by a few tenths of an eV.", "Nothing tests how far the two crystals would react in time, or whether this interface could be grown. Other faces, endings or oxygen contents can give very different values."], "caution": "Some of these results are doubtful; see the notes after them.", "substrate": {"formula": "InGa3N4", "space_group": "Cm", "lattice_lengths_A": [12.058, 3.263, 5.677], "face": "(010)", "cells_in_the_ending": 1, "outer_planes_before_relaxing": "InGa₃N₄, InGa₃N₄ at 1.6 Å", "on_the_relaxed_bare_face": "each element's outermost atom lies at a depth of 0.0 Å for N, 0.1 Å for In and 0.4 Å for Ga", "hse06_gap_eV": 2.19, "r2scan_rvv10_gap_without_spin_orbit_coupling_eV": 1.36, "spin_orbit_coupling_included": true, "bare_ionisation_energy_eV": 6.17, "bare_electron_affinity_eV": 3.99}, "film": {"formula": "Bi2SiO5", "space_group": "Cmc2_1", "lattice_lengths_A": [15.134, 5.467, 5.31], "face": "(100)", "cells_in_the_ending": 1, "outer_planes_before_relaxing": "O₂, Bi₂ at 1.3 Å, O₂ at 2.4 Å (the cut goes through a plane of O₄, and leaves it partly filled, with O₂)", "on_the_relaxed_bare_face": "each element's outermost atom lies at a depth of 0.0 Å for O, 0.4 Å for Bi and 3.7 Å for Si", "note": "The lattice lengths are the unstrained crystal's, and the bare levels the strained film's.", "hse06_gap_eV": 3.65, "r2scan_rvv10_gap_without_spin_orbit_coupling_eV": 3.26, "spin_orbit_coupling_included": true, "bare_ionisation_energy_eV": null, "bare_electron_affinity_eV": null}, "fit": "2 cells of Bi₂SiO₅(100) on 1 of InGa₃N₄(010), with [010] along [001], in 60.5 Å² and 208 atoms; the film is strained by +3.9% and +0.4% in the plane and −1.8% along its normal", "values": {"valence_offset_eV": -0.89, "conduction_offset_eV": 0.57, "work_of_separation_J_per_m2": 2.32, "shortest_distance_across_A": 1.89, "interface_dipole_eV": null, "alignment": "straddling (type I), with the lower conduction edge in InGa₃N₄ and the higher valence edge in InGa₃N₄"}, "standard_errors": {}, "definitions": {"valence_offset_eV": "The film's valence edge less the substrate's.", "conduction_offset_eV": "The film's conduction edge less the substrate's.", "work_of_separation_J_per_m2": "The energy to part the interface into two relaxed slabs, with the film still strained.", "shortest_distance_across_A": "The shortest distance between an atom of the substrate and one of the film.", "interface_dipole_eV": "How far joining raises the film's levels against the substrate's, from where a common vacuum level puts them."}, "search": ["the learned potential PET-MAD, with D3's dispersion, relaxed 32 placings, and has a work of separation of 2.40 J/m² for this one, against its own bare slabs", "InGa₃N₄ ends, before relaxing and in one cell of its face, in InGa₃N₄, InGa₃N₄ at 1.6 Å", "Bi₂SiO₅ ends, before relaxing and in one cell of its face, in O₂, Bi₂ at 1.3 Å, O₂ at 2.4 Å (the cut goes through a plane of O₄, and leaves it partly filled, with O₂)", "InGa₃N₄'s indices are on its ordered cell's axes, and its (010) is the (11-20) face of its parent wurtzite"], "other_endings": [], "bonding": "shortest distance across 1.89 Å (O–Ga, the film's atom first); contacts within 1.17 times their covalent radii and 0.7 Å of both atoms' shortest: O–Ga 5.0 per nm² at 1.89–1.92 Å, O–In 1.7 per nm² at 2.06 Å, Bi–N 6.6 per nm² at 2.30–2.43 Å", "structure": {"cell_A": [[5.677, 0.0, 0.0], [0.051, 10.665, 0.0], [0.0, 0.0, 60.48]], "symbols": "In Ga Ga Ga N N N N In Ga Ga Ga N N N N In Ga Ga Ga N N N N In Ga Ga Ga N N N N In Ga Ga Ga N N N N In Ga Ga Ga N N N N In Ga Ga Ga N N N N In Ga Ga Ga N N N N In Ga Ga Ga N N N N In Ga Ga Ga N N N N In Ga Ga Ga N N N N In Ga Ga Ga N N N N In Ga Ga Ga N N N N In Ga Ga Ga N N N N O O Bi Bi O O Si Si O O O O Bi Bi O O O O Bi Bi O O Si Si O O O O Bi Bi O O O O Bi Bi O O Si Si O O O O Bi Bi O O O O Bi Bi O O Si Si O O O O Bi Bi O O O O Bi Bi O O Si Si O O O O Bi Bi O O O O Bi Bi O O Si Si O O O O Bi Bi O O", "substrate_atoms": 112, "positions_from_the_learned_potential_A": [[2.76, 5.26, 8.07], [1.18, 2.55, 8.37], [2.64, 10.59, 8.34], [1.16, 7.87, 8.42], [2.9, 3.23, 8.13], [0.99, 0.77, 7.92], [2.8, 8.75, 8.26], [0.87, 6.09, 8.07], [5.63, 0.02, 9.59], [3.83, 8.04, 9.73], [5.7, 5.36, 9.66], [3.82, 2.66, 9.71], [5.69, 8.57, 9.79], [3.92, 6.1, 9.62], [0.02, 3.35, 9.72], [3.65, 0.7, 9.73], [2.88, 5.35, 11.32], [0.97, 2.7, 11.39], [2.79, 0.01, 11.37], [0.98, 7.96, 11.4], [2.87, 3.22, 11.36], [1.02, 0.77, 11.3], [2.85, 8.67, 11.38], [0.86, 6.0, 11.34], [0.0, 0.0, 12.98], [3.82, 8.04, 12.98], [5.67, 5.35, 12.98], [3.78, 2.62, 12.98], [0.04, 8.54, 12.98], [3.91, 6.12, 12.98], [5.66, 3.35, 12.98], [3.67, 0.67, 12.98], [2.87, 5.33, 14.61], [0.95, 2.71, 14.61], [2.81, 0.02, 14.61], [0.97, 7.96, 14.61], [2.86, 3.21, 14.61], [1.05, 0.78, 14.61], [2.85, 8.68, 14.61], [0.86, 6.0, 14.61], [0.0, 0.0, 16.24], [3.82, 8.04, 16.24], [5.67, 5.35, 16.24], [3.78, 2.62, 16.24], [0.04, 8.54, 16.24], [3.91, 6.12, 16.24], [5.66, 3.35, 16.24], [3.67, 0.67, 16.24], [2.87, 5.33, 17.87], [0.95, 2.71, 17.87], [2.81, 0.02, 17.87], [0.97, 7.96, 17.87], [2.86, 3.21, 17.87], [1.05, 0.78, 17.87], [2.85, 8.68, 17.87], [0.86, 6.0, 17.87], [0.0, 0.0, 19.51], [3.82, 8.04, 19.51], [5.67, 5.35, 19.51], [3.78, 2.62, 19.51], [0.04, 8.54, 19.51], [3.91, 6.12, 19.51], [5.66, 3.35, 19.51], [3.67, 0.67, 19.51], [2.87, 5.33, 21.14], [0.95, 2.71, 21.14], [2.81, 0.02, 21.14], [0.97, 7.96, 21.14], [2.86, 3.21, 21.14], [1.05, 0.78, 21.14], [2.85, 8.68, 21.14], [0.86, 6.0, 21.14], [0.0, 0.0, 22.77], [3.82, 8.04, 22.77], [5.67, 5.35, 22.77], [3.78, 2.62, 22.77], [0.04, 8.54, 22.77], [3.91, 6.12, 22.77], [5.66, 3.35, 22.77], [3.67, 0.67, 22.77], [2.87, 5.33, 24.4], [0.95, 2.71, 24.4], [2.81, 0.02, 24.4], [0.97, 7.96, 24.4], [2.86, 3.21, 24.4], [1.05, 0.78, 24.4], [2.85, 8.68, 24.4], [0.86, 6.0, 24.4], [0.01, 0.0, 26.03], [3.81, 8.03, 26.0], [5.67, 5.35, 26.01], [3.78, 2.63, 26.0], [5.71, 8.54, 26.02], [3.9, 6.1, 26.09], [5.65, 3.34, 26.01], [3.68, 0.67, 26.04], [2.89, 5.35, 27.8], [0.94, 2.72, 27.64], [2.84, 0.02, 27.69], [0.96, 7.96, 27.65], [2.82, 3.23, 27.57], [1.08, 0.79, 27.67], [2.83, 8.67, 27.6], [0.88, 6.01, 27.61], [0.08, 10.64, 29.27], [3.77, 8.0, 29.19], [0.05, 5.34, 29.19], [3.75, 2.62, 29.13], [5.63, 8.54, 29.28], [3.98, 6.1, 29.51], [5.57, 3.38, 29.22], [3.73, 0.71, 29.33], [1.6, 3.41, 52.56], [2.42, 6.07, 52.56], [1.03, 1.77, 51.47], [2.98, 4.43, 51.48], [1.24, 4.85, 50.14], [2.78, 2.18, 50.14], [3.85, 2.05, 48.94], [0.17, 4.71, 48.94], [4.75, 5.97, 49.09], [4.96, 3.3, 49.08], [3.16, 2.12, 47.49], [0.86, 4.78, 47.49], [3.23, 4.37, 46.45], [0.79, 1.69, 46.46], [2.1, 5.85, 45.17], [1.92, 3.18, 45.18], [4.77, 3.18, 45.21], [4.94, 5.85, 45.22], [3.63, 1.69, 43.93], [0.4, 4.36, 43.94], [3.84, 4.8, 42.85], [0.18, 2.13, 42.85], [1.01, 2.03, 41.48], [3.0, 4.68, 41.48], [1.9, 5.94, 41.48], [2.14, 3.26, 41.48], [0.18, 2.13, 40.11], [3.83, 4.8, 40.1], [0.4, 4.37, 39.02], [3.63, 1.69, 39.03], [4.94, 5.85, 37.74], [4.76, 3.18, 37.75], [1.93, 3.18, 37.78], [2.1, 5.85, 37.79], [0.79, 1.69, 36.49], [3.23, 4.36, 36.5], [0.89, 4.78, 35.51], [3.15, 2.09, 35.45], [3.88, 2.07, 34.01], [0.19, 4.74, 34.06], [4.94, 6.13, 33.93], [4.8, 3.46, 33.92], [2.87, 1.95, 32.76], [1.23, 4.62, 32.85], [3.15, 5.29, 31.5], [0.79, 2.8, 31.33], [1.31, 5.93, 30.51], [2.6, 3.4, 30.43], [1.62, 8.74, 52.56], [2.4, 0.74, 52.56], [1.06, 7.1, 51.47], [3.01, 9.76, 51.48], [1.26, 10.18, 50.14], [2.81, 7.52, 50.14], [3.88, 7.38, 48.94], [0.19, 10.04, 48.94], [4.73, 0.64, 49.09], [4.98, 8.63, 49.08], [3.19, 7.46, 47.49], [0.88, 10.11, 47.49], [3.26, 9.7, 46.45], [0.82, 7.03, 46.46], [2.07, 0.51, 45.17], [1.95, 8.52, 45.18], [4.79, 8.51, 45.21], [4.91, 0.51, 45.22], [3.66, 7.02, 43.93], [0.42, 9.7, 43.94], [3.87, 10.13, 42.85], [0.2, 7.46, 42.85], [1.04, 7.36, 41.48], [3.03, 10.01, 41.48], [1.88, 0.61, 41.48], [2.16, 8.6, 41.48], [0.2, 7.46, 40.11], [3.86, 10.13, 40.1], [0.42, 9.7, 39.02], [3.66, 7.03, 39.03], [4.91, 0.51, 37.74], [4.79, 8.52, 37.75], [1.95, 8.51, 37.78], [2.07, 0.51, 37.79], [0.82, 7.02, 36.49], [3.26, 9.7, 36.5], [0.91, 10.11, 35.48], [3.1, 7.45, 35.42], [3.87, 7.41, 34.0], [0.21, 10.05, 34.03], [4.96, 0.79, 33.87], [4.78, 8.8, 33.91], [2.91, 7.24, 32.72], [1.26, 9.8, 32.84], [3.02, 0.01, 31.53], [0.85, 7.91, 31.36], [1.21, 0.76, 30.77], [2.58, 8.74, 30.46]], "relaxed_positions_A": [[2.76, 5.26, 8.07], [1.18, 2.55, 8.37], [2.64, 10.59, 8.34], [1.16, 7.87, 8.42], [2.9, 3.23, 8.13], [0.99, 0.77, 7.92], [2.8, 8.75, 8.26], [0.87, 6.09, 8.07], [5.63, 0.02, 9.59], [3.83, 8.04, 9.73], [5.7, 5.36, 9.66], [3.82, 2.66, 9.71], [5.69, 8.57, 9.79], [3.92, 6.1, 9.62], [0.02, 3.35, 9.72], [3.65, 0.7, 9.73], [2.88, 5.35, 11.32], [0.97, 2.7, 11.39], [2.79, 0.01, 11.37], [0.98, 7.96, 11.4], [2.87, 3.22, 11.36], [1.02, 0.77, 11.3], [2.85, 8.67, 11.38], [0.86, 6.0, 11.34], [0.0, 0.0, 12.98], [3.82, 8.04, 12.98], [5.67, 5.35, 12.98], [3.78, 2.62, 12.98], [0.04, 8.54, 12.98], [3.91, 6.12, 12.98], [5.66, 3.35, 12.98], [3.67, 0.67, 12.98], [2.87, 5.33, 14.61], [0.95, 2.71, 14.61], [2.81, 0.02, 14.61], [0.97, 7.96, 14.61], [2.86, 3.21, 14.61], [1.05, 0.78, 14.61], [2.85, 8.68, 14.61], [0.86, 6.0, 14.61], [0.0, 0.0, 16.24], [3.82, 8.04, 16.24], [5.67, 5.35, 16.24], [3.78, 2.62, 16.24], [0.04, 8.54, 16.24], [3.91, 6.12, 16.24], [5.66, 3.35, 16.24], [3.67, 0.67, 16.24], [2.87, 5.33, 17.87], [0.95, 2.71, 17.87], [2.81, 0.02, 17.87], [0.97, 7.96, 17.87], [2.86, 3.21, 17.87], [1.05, 0.78, 17.87], [2.85, 8.68, 17.87], [0.86, 6.0, 17.87], [0.0, 0.0, 19.51], [3.82, 8.04, 19.51], [5.67, 5.35, 19.51], [3.78, 2.62, 19.51], [0.04, 8.54, 19.51], [3.91, 6.12, 19.51], [5.66, 3.35, 19.51], [3.67, 0.67, 19.51], [2.87, 5.33, 21.14], [0.95, 2.71, 21.14], [2.81, 0.02, 21.14], [0.97, 7.96, 21.14], [2.86, 3.21, 21.14], [1.05, 0.78, 21.14], [2.85, 8.68, 21.14], [0.86, 6.0, 21.14], [0.0, 0.0, 22.77], [3.82, 8.04, 22.77], [5.67, 5.35, 22.77], [3.78, 2.62, 22.77], [0.04, 8.54, 22.77], [3.91, 6.12, 22.77], [5.66, 3.35, 22.77], [3.67, 0.67, 22.77], [2.87, 5.33, 24.4], [0.95, 2.71, 24.4], [2.81, 0.02, 24.4], [0.97, 7.96, 24.4], [2.86, 3.21, 24.4], [1.05, 0.78, 24.4], [2.85, 8.68, 24.4], [0.86, 6.0, 24.4], [0.01, 0.0, 26.04], [3.81, 8.02, 26.01], [5.67, 5.35, 26.01], [3.78, 2.62, 26.0], [5.71, 8.54, 26.02], [3.9, 6.09, 26.09], [5.65, 3.34, 26.01], [3.68, 0.66, 26.04], [2.89, 5.35, 27.81], [0.94, 2.71, 27.64], [2.84, 0.02, 27.7], [0.95, 7.96, 27.66], [2.82, 3.24, 27.56], [1.08, 0.78, 27.68], [2.83, 8.66, 27.6], [0.88, 6.01, 27.61], [0.08, 10.64, 29.28], [3.78, 8.0, 29.19], [0.05, 5.33, 29.2], [3.75, 2.62, 29.13], [5.63, 8.54, 29.28], [3.99, 6.1, 29.51], [5.57, 3.38, 29.22], [3.73, 0.71, 29.33], [1.6, 3.43, 52.55], [2.43, 6.09, 52.55], [1.03, 1.79, 51.46], [2.98, 4.44, 51.46], [1.24, 4.86, 50.12], [2.78, 2.2, 50.12], [3.85, 2.06, 48.92], [0.17, 4.73, 48.92], [4.75, 5.99, 49.07], [4.96, 3.32, 49.07], [3.16, 2.14, 47.47], [0.86, 4.8, 47.47], [3.23, 4.38, 46.43], [0.79, 1.71, 46.44], [2.1, 5.87, 45.15], [1.92, 3.2, 45.16], [4.77, 3.2, 45.19], [4.94, 5.86, 45.2], [3.63, 1.71, 43.91], [0.4, 4.38, 43.92], [3.85, 4.82, 42.83], [0.18, 2.15, 42.83], [1.01, 2.04, 41.46], [3.0, 4.7, 41.46], [1.9, 5.96, 41.47], [2.14, 3.28, 41.46], [0.18, 2.15, 40.09], [3.84, 4.82, 40.09], [0.4, 4.38, 39.0], [3.63, 1.71, 39.01], [4.94, 5.87, 37.72], [4.76, 3.2, 37.73], [1.93, 3.2, 37.76], [2.1, 5.86, 37.77], [0.79, 1.71, 36.48], [3.24, 4.38, 36.49], [0.89, 4.78, 35.5], [3.15, 2.09, 35.44], [3.89, 2.08, 34.01], [0.18, 4.75, 34.05], [4.94, 6.14, 33.93], [4.8, 3.47, 33.92], [2.89, 1.97, 32.75], [1.21, 4.63, 32.83], [3.16, 5.29, 31.5], [0.79, 2.8, 31.34], [1.34, 5.95, 30.49], [2.59, 3.41, 30.42], [1.62, 8.76, 52.55], [2.4, 0.76, 52.55], [1.06, 7.12, 51.46], [3.01, 9.78, 51.46], [1.26, 10.2, 50.12], [2.81, 7.53, 50.12], [3.88, 7.4, 48.92], [0.19, 10.06, 48.92], [4.73, 0.66, 49.07], [4.98, 8.65, 49.07], [3.19, 7.47, 47.47], [0.89, 10.13, 47.47], [3.26, 9.72, 46.43], [0.82, 7.05, 46.44], [2.07, 0.53, 45.15], [1.95, 8.53, 45.16], [4.79, 8.53, 45.19], [4.91, 0.53, 45.2], [3.66, 7.04, 43.91], [0.42, 9.72, 43.92], [3.87, 10.15, 42.83], [0.2, 7.48, 42.83], [1.04, 7.38, 41.46], [3.03, 10.03, 41.46], [1.88, 0.62, 41.47], [2.16, 8.61, 41.46], [0.2, 7.48, 40.09], [3.86, 10.15, 40.09], [0.42, 9.72, 39.0], [3.66, 7.05, 39.01], [4.91, 0.53, 37.72], [4.79, 8.53, 37.73], [1.96, 8.53, 37.76], [2.07, 0.53, 37.77], [0.82, 7.04, 36.48], [3.26, 9.72, 36.49], [0.9, 10.11, 35.48], [3.1, 7.45, 35.41], [3.87, 7.41, 33.99], [0.21, 10.05, 34.02], [4.96, 0.8, 33.85], [4.78, 8.81, 33.9], [2.92, 7.25, 32.7], [1.26, 9.81, 32.83], [3.02, 0.0, 31.54], [0.85, 7.91, 31.36], [1.22, 0.77, 30.77], [2.57, 8.74, 30.45]], "largest_force_eV_per_A": 0.04}, "notes_on_the_results": {"warnings": ["Bi₂SiO₅'s bare levels, and so the dipole, are those of its partly filled plane, and may be far from a real surface's. So may the line-up, where the crystals hardly bond.", "Alone, the slab of Bi₂SiO₅ has rearranged, moving an atom of Bi by 2.3 Å. Its bare levels are that slab's, and the work is measured against it.", "The joined cell is the search's own, and wasn't started again from the lower bare film, so it may not be the lowest. A lower one would have a higher work, and could have another line-up and dipole.", "The comparison with measurements had each search's own bare slabs and joined cell, so it doesn't test a work that is found this way.", "The comparison with measurements had no search of the whole zone, and took every spin–orbit shift from r²SCAN, so it doesn't test how the edges of Bi₂SiO₅ are found here."], "why_null": "Values of bare_ionisation_energy_eV, bare_electron_affinity_eV and interface_dipole_eV that aren't known to be sound are left out."}, "run_times": ["structure search with the learned potential PET-MAD and D3 (208 atoms): 878 s on 16 vCPUs (AMD EPYC).", "r²SCAN+rVV10 potentials and edges of a bulk crystal in our DFT code, 2 runs (8 to 16 atoms): 6 to 13 s each on 16 vCPUs (AMD EPYC).", "HSE06 band edges of a bulk crystal in our DFT code, 2 runs (8 to 16 atoms): 9 to 21 s each on 16 vCPUs (AMD EPYC, Intel Xeon).", "r²SCAN+rVV10 relaxation of a slab in our DFT code, 3 runs (96 to 208 atoms): 84 to 1,023 s each on 16 vCPUs (AMD EPYC, Intel Xeon).", "r²SCAN+rVV10 single point of a slab in our DFT code, 3 runs (96 to 208 atoms): 54 to 577 s each on 16 vCPUs (AMD EPYC).", "r²SCAN+rVV10 relaxation of the film that starts from the table's slab in our DFT code (96 atoms): 124 s on 16 vCPUs (Intel Xeon).", "r²SCAN+rVV10 single point of the film that starts from the table's slab in our DFT code (96 atoms): 66 s on 16 vCPUs (Intel Xeon).", "HSE06 band edges of InGa₃N₄, at listed points and over the zone, in our DFT code (8 atoms): 11 s on 16 vCPUs (Intel Xeon).", "HSE06 band edges of Bi₂SiO₅, at listed points and over the zone, in our DFT code (16 atoms): 19 s on 16 vCPUs (AMD EPYC).", "HSE06 band edges of Bi₂SiO₅ over the zone, without and with spin–orbit coupling, each started from r²SCAN, in our DFT code (16 atoms): 125 s on 16 vCPUs (Intel Xeon)."]}